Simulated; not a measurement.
{"material": "amorphous Ge₁₉Si₁₂Te₃₅.₂Se₃₃.₈", "family": "chalcogenide glasses", "design": {"Ge": 19, "As": 0, "Sb": 0, "Si": 12, "Ga": 0, "chalcogens": {"Te": 51, "Se": 49}}, "nominal_atomic_percent": {"Ge": 19, "Si": 12, "Te": 35.19, "Se": 33.81}, "method": "One small cell of this glass, which a learned potential quenched from the melt. r²SCAN-D3 in the DFT code relaxed the atoms without spin, in a cell whose volume the potential had set, and HSE06 was run on the result. A gap lies between a cell's highest filled and lowest empty levels at Γ. The gap without tail states leaves about four orbitals per hundred atoms out of each band. The formation energy is from the elements' crystals, with no correction. The quench is many orders of magnitude faster than any real melt's, and the glass has no hydrogen or pores, so a deposited film may be denser or lighter. This composition may crystallise or unmix when it is really melted. In tests r²SCAN-D3 lowered the potential's resting cells by 20 to 75 meV/atom, so the potential's structures are approximate.", "check_against_measurements": "None of these values has been checked against measurements.", "atoms_in_the_cell": {"Ge": 15, "Se": 26, "Si": 9, "Te": 27}, "shows_crystalline_order": false, "formation_energy_ev_per_atom": -0.121, "r2scan_gap_ev": 0.718, "r2scan_gap_without_tail_states_ev": 1.236, "hse06_gap_ev": 1.031, "hse06_gap_without_tail_states_ev": 1.678, "relaxation": {"converged": true, "steps": 10, "energy_change_ev": -2.092, "largest_force_left_ev_per_angstrom": 0.052}, "structure_from_the_learned_potential": {"cubic_cell_side_angstrom": 13.764, "positions_angstrom": {"Ge": [[5.88, 13.601, 5.002], [1.611, 4.171, 3.149], [4.353, 10.841, 4.566], [0.067, 6.599, 6.718], [2.906, 7.272, 8.761], [0.787, 9.603, 0.428], [5.87, 7.608, 5.889], [5.903, 8.789, 1.641], [11.409, 6.281, 3.587], [0.44, 7.611, 1.886], [5.232, 3.225, 3.135], [2.576, 1.401, 10.034], [10.839, 9.214, 1.015], [3.653, 11.202, 0.144], [1.328, 4.41, 9.989]], "Se": [[2.231, 6.007, 1.734], [3.439, 13.279, 12.762], [7.754, 5.455, 11.365], [5.758, 5.582, 3.134], [5.928, 11.04, 0.867], [9.353, 4.665, 8.247], [2.262, 2.904, 8.238], [4.935, 1.847, 10.586], [12.491, 10.298, 13.256], [8.892, 11.904, 8.124], [12.875, 4.686, 8.251], [9.387, 5.146, 4.269], [12.096, 6.527, 1.261], [8.777, 5.248, 0.821], [1.79, 11.431, 1.64], [12.529, 11.596, 6.82], [7.978, 8.37, 2.838], [6.414, 12.116, 10.733], [5.637, 7.278, 13.574], [11.914, 0.455, 9.375], [6.025, 5.381, 6.941], [8.486, 1.401, 9.289], [2.479, 6.114, 6.731], [10.18, 0.75, 5.889], [6.951, 7.208, 9.961], [3.848, 13.054, 3.814]], "Si": [[7.769, 6.287, 8.026], [11.105, 5.891, 9.05], [13.505, 13.335, 7.986], [7.844, 6.802, 13.205], [10.007, 0.145, 8.117], [12.08, 13.325, 5.367], [7.238, 13.29, 8.923], [5.476, 0.074, 11.912], [7.954, 6.07, 2.776]], "Te": [[13.211, 4.633, 4.627], [5.271, 0.288, 7.517], [4.144, 2.535, 0.848], [0.006, 6.865, 11.675], [0.551, 8.415, 9.342], [4.871, 9.028, 8.255], [8.53, 8.252, 6.692], [11.019, 8.303, 8.4], [9.62, 11.994, 2.189], [9.338, 13.123, 13.449], [0.361, 8.772, 4.272], [2.958, 10.384, 6.73], [2.694, 9.318, 12.418], [12.219, 12.728, 2.928], [1.521, 2.086, 1.604], [1.753, 12.751, 9.362], [11.223, 5.765, 11.561], [3.576, 5.715, 10.675], [0.287, 1.031, 5.999], [6.904, 11.208, 4.936], [0.993, 2.499, 11.76], [3.783, 8.715, 3.169], [7.233, 1.751, 3.869], [9.087, 8.917, 12.701], [7.055, 0.908, 13.724], [11.379, 8.73, 4.505], [3.343, 3.248, 4.9]]}}, "structure_relaxed_by_dft": {"cubic_cell_side_angstrom": 13.764, "positions_angstrom": {"Ge": [[5.893, 13.515, 5.051], [1.552, 4.204, 3.044], [4.489, 10.746, 4.652], [0.247, 6.885, 6.855], [2.971, 7.511, 8.97], [0.717, 9.607, 0.315], [5.654, 7.045, 6.084], [5.818, 8.765, 1.608], [11.513, 6.181, 3.602], [0.404, 7.666, 1.857], [5.231, 3.192, 3.156], [2.3, 1.334, 10.054], [10.731, 9.324, 0.984], [3.558, 11.168, 0.185], [1.373, 4.406, 9.9]], "Se": [[2.127, 6.028, 1.586], [3.396, 13.285, 12.917], [7.491, 5.588, 11.247], [5.917, 5.515, 3.299], [5.828, 11.043, 0.896], [9.825, 4.57, 8.102], [2.213, 2.754, 8.19], [4.649, 1.75, 10.609], [12.446, 10.081, 13.05], [8.812, 12.033, 8.134], [13.227, 4.775, 8.293], [9.483, 5.012, 4.009], [12.081, 6.6, 1.318], [8.699, 5.29, 0.596], [1.676, 11.377, 1.65], [12.249, 11.652, 6.922], [7.918, 8.352, 2.759], [6.377, 12.149, 10.745], [5.536, 7.221, 13.6], [11.794, 0.63, 9.351], [6.258, 4.906, 7.269], [8.361, 1.51, 9.341], [2.635, 6.37, 6.862], [10.1, 0.918, 5.921], [7.754, 7.355, 9.659], [3.853, 12.949, 3.913]], "Si": [[8.082, 6.036, 7.822], [11.371, 5.867, 9.149], [13.369, 13.365, 8.018], [7.744, 6.931, 13.078], [9.885, 0.295, 8.146], [11.938, 13.398, 5.399], [7.122, 13.376, 8.931], [5.382, 0.049, 11.939], [8.004, 6.042, 2.614]], "Te": [[13.242, 4.499, 4.621], [5.195, 0.394, 7.46], [4.092, 3.007, 0.759], [0.282, 6.429, 11.621], [0.265, 8.402, 9.37], [5.171, 8.95, 8.305], [8.331, 8.001, 6.352], [11.155, 8.341, 8.984], [9.603, 12.043, 1.765], [9.351, 13.533, 13.223], [0.297, 8.853, 4.182], [3.271, 10.508, 6.936], [2.702, 9.272, 12.423], [12.049, 12.863, 2.932], [1.746, 1.974, 1.659], [1.415, 12.646, 9.657], [11.427, 5.612, 11.664], [3.643, 5.565, 10.651], [0.327, 0.857, 5.926], [7.032, 11.181, 4.941], [0.787, 2.656, 11.704], [3.87, 8.598, 3.331], [7.218, 1.698, 3.913], [8.962, 9.063, 12.679], [6.985, 1.137, 13.602], [11.357, 8.49, 4.748], [3.343, 3.56, 4.873]]}}, "run_times": ["a learned potential's quench at 0.5 K/ps in LAMMPS, 4 melts to a run, 4 runs (399 to 401 atoms): 6,802 to 7,122 s each on 4 vCPUs (AMD EPYC).", "a learned potential's quench of 6 small cells in LAMMPS (80 atoms): 249 s on 4 vCPUs (AMD EPYC).", "r²SCAN-D3 relaxation, 6 runs (77 to 80 atoms): 141 to 576 s each on 16 vCPUs (AMD EPYC).", "r²SCAN-D3 single point, 6 runs (77 to 80 atoms): 11 to 43 s each on 16 vCPUs (AMD EPYC, Intel Xeon).", "HSE06 single point, 6 runs (77 to 80 atoms): 36 to 48 s each on 16 vCPUs (AMD EPYC)."]}